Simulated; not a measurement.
{"formula": "K2LiBe2F7", "space_group": "P-42_1m", "property": "effective masses", "method": {"name": "r²SCAN without spin–orbit coupling or phonons, as the bare bands' conductivity masses, averaged over each edge's carriers at 300 K", "program": "The DFT code and BoltzTraP2 26.3.1", "known_error": "We have no test on bands as narrow as its holes', whose masses depend strongly on the functional, and whose real carriers often hop as small polarons, while in our tests the electrons' masses of 12 semiconductors were 8% off HSE06's."}, "notes": ["A carrier's mass is the harmonic mean over directions.", "The distance to the next band is the least at one k-point, among the states within 0.1 eV of the edge.", "The remaining notes are on the crystal's structure and ground state.", "The gap of a halide in r²SCAN is typically 25 to 35% too narrow, by our tests."], "values": {"electron_mass_mₑ": 0.65, "electron_masses_by_direction_mₑ": {"in the ab plane": 0.64, "along c": 0.67}, "electron_density_of_states_mass_mₑ": 0.64, "effective_density_of_conduction_states_at_300_K_per_cm3": 1.3e+19, "conduction_bottom_at": "Γ", "distance_to_the_next_conduction_band_eV": 1.85, "hole_mass_mₑ": 13, "hole_masses_by_direction_mₑ": {"in the ab plane": 23, "along c": 7.0}, "hole_density_of_states_mass_mₑ": 12, "effective_density_of_valence_states_at_300_K_per_cm3": 1e+21, "valence_top_at": "Z", "distance_to_the_next_valence_band_eV": 0.0}, "structure": {"cell": {"a": 7.905, "c": 5.249}, "sites": [["K", "4e", 0.1624, 0.6624, 0.4893], ["Li", "2a", 0, 0, 0], ["Be", "4e", 0.3626, 0.8626, 0.0446], ["F", "2c", 0, 0.5, 0.8653], ["F", "4e", 0.3593, 0.8593, 0.7556], ["F", "8f", 0.0789, 0.1946, 0.832]], "relaxed_in": "r²SCAN", "starting_structure": "a guess, made by putting other elements into another crystal's structure, and relaxing or resizing it with learned potentials"}, "ground_state": {"method": "r²SCAN", "program": "dft", "energy_above_hull_meV_per_atom": 0, "magnetic_order": "none"}, "run_times": {"this_property": ["r²SCAN single point with band energies, 5 runs (24 atoms, 24 k-points): from 11 s (bands at 27 k-points) to 30 s (bands at 320 k-points) on 16 vCPUs, summing to 1.8 min.", "BoltzTraP2, band interpolation and Boltzmann transport (24 atoms, 15 bands, 176 irreducible k-points): 5 s on 4 vCPUs (AMD EPYC).", "Together these used 28 vCPU-minutes."]}}